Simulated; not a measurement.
{"property": "local vibrational modes of a defect", "host": "β-Ga₂O₃", "formula": "Ga2O3", "defect": "C on a site of O paired with an interstitial Ga", "symbol": "C_O–Ga_i", "charge": "+1", "space_group_of_the_host": "C2/m", "series": ["Local modes of C on a site of O paired with another defect, in β-Ga₂O₃", "Local modes of C_O–Ga_i in β-Ga₂O₃, by charge", "Local modes of C_O–Ga_i(+1) across hosts"], "method": "Every value is calculated by DFT, and not measured, in the plane-wave PAW program VASP 6.6.1, and is in the meta-GGA r²SCAN unless it's under another method's name. The cell has 80 sites, on the lattice of r²SCAN in our DFT code, with one mean-value k-point, a cutoff of 500 eV and the PAW files C_GW_new, Ga_d_GW and O_GW_new. Its charge has a uniform background, and its forces no correction for that. Each run began with a rough one in PBEsol, from neutral atoms, whose mismatch in charge can set off a BRMIX warning there. The form and spin that it starts from were the lowest at this charge in HSE06, in a search of many sites, shapes and spins in our DFT code, on an earlier build, in which this charge is stable for some Fermi levels. That leaves out states whose carrier spreads into the host's bands. Such a search misses a lower form in about 4% of cases. r²SCAN relaxed that start, and moved the light atom (C#1) by ±0.02 Å along three axes. The other force constants began as the perfect supercell's in r²SCAN, with guessed springs for new bonds. Those that a local mode needs were then calculated, by further moves along it, until at least 95% of it lay along calculated moves. That analysis is by our own code. To compare methods, the screened hybrid HSE06 and the GGAs PBEsol and RPBE were each set to relax the defect in that cell, and to move it there along the highest of those modes, up to three (only the highest of a degenerate set), allowing for a small change in their shape. All keep that one lattice. Each method's own would change its values. There is no dispersion term, spin–orbit coupling, temperature or zero-point expansion of the lattice.", "lab_check": "For modes of heavier atoms, r²SCAN passed a check against 45 measured lines in semiconductors, with none in an oxide. It found no mode for one. Its harmonic values of the rest were 2.0% off on average and 9% at worst, and its changes between defects in one host were 8% off, with the right sign in 269 of the 270 that were over 3%. HSE06 was about 2% off, and PBEsol and RPBE 3 to 4% too low. Over both H and heavier atoms, 45 isotope shifts were 4.6% off. Most of the measured lines were read in abstracts, reviews and tables, and no mode in a gap of the host's bands was among them.", "known_error": "In 95 defects in oxides, nitrides and other crystals with wide gaps, a cell of about twice this size changed local modes by 0.5% on average and 2.6% at most, but for one that relaxed otherwise. A 2×2×2 k-mesh changed those of about 120 defects by 0.2% on average and 3% at most. Harder PAW files at 950 eV changed 115 defects' modes by 0.5% on average and 7% at most. Moving every atom changed three defects' by at most 0.2%. A mode near a band's edge can count as local in one cell and not in another, and one can be missed if it's weakly localised, above all in a gap, or if it lies mostly on a displaced neighbour. Under 1,000 cm⁻¹ HSE06's values, which come from its forces, are now and then rough. ", "definitions": "A local mode here lies outside the perfect crystal's phonon bands (over 1% above their top, or in a gap and 2.5% clear of them), and has at least 30% of its kinetic energy on the light atoms and their neighbours. The defect's other atoms may have modes of their own, which are given apart, and only where they were calculated and lie over 2% above the bands. The point group is that of the atoms within about 3 Å of the defect, to 0.05 Å. Modes that it makes degenerate are given as one, at their mean, since the cell's shape and its k-points can split them, and can lower the point group too. Wavenumbers are harmonic unless they're called anharmonic, and are for each element's commonest isotope. Whether a mode shows in infrared absorption or Raman scattering isn't calculated. A light atom's force constants and own wavenumbers are with every other atom held, along its three principal axes, and aren't lines of a spectrum. Its quartiles are those of the wavenumbers among which its kinetic energy along that axis is shared once all atoms move. Inside the host's bands these are rough, since they rest mostly on the perfect crystal's force constants, and are no sharp lines. A small v is a vacancy.", "structure_in_r²SCAN": {"shape": "One Ga lies between the sites, with 3 O at 1.83 to 2.01 Å and 1 C at 1.87 Å. One Ga lies between the sites, with 1 C at 1.83 Å, 3 O at 1.88 to 1.94 Å and 1 Ga at 2.51 Å. One C lies on a 3-fold site of O, with 4 Ga at 1.83 to 1.94 Å. A 4-fold site of Ga is empty, 1.04 Å from the Ga, 1.73 Å from the Ga and 1.79 Å from the C.", "point_group": "C1, but within 0.15 Å of Cs", "atoms_Å": {"C#1": "0.000 0.000 0.000", "Ga#2": "1.352 0.053 -1.225", "Ga#3": "-1.260 0.012 -1.387", "Ga#4": "-0.187 -1.527 1.180", "Ga#5": "-0.183 1.547 1.161"}, "largest_force_left_eV/Å": 0.007}, "electrons_in_r²SCAN": {"net_spin_μB": 0, "least_gap_within_one_spin_at_the_k_point_eV": 3.09, "energies_of_other_net_spins_above_it_unrelaxed_eV": {"2 μB": 3.25}}, "top_of_the_host's_phonon_bands_in_r²SCAN": "809 cm⁻¹, from the force constants of a perfect cell of 170 sites. Those lack the long-range field of the longest longitudinal optical waves, which may lie higher, or in a gap. Without that field a gap among the optical bands can also close, and a mode in it then isn't listed.", "local_modes": [{"r²SCAN_wavenumber_cm⁻¹": 936, "degeneracy": 1, "lies": "16% above the host's phonon bands", "shares_of_its_kinetic_energy": {"C#1": 0.88, "Ga#2": 0.05}, "moves_for_a_longest_of_1": {"C#1": "-0.36 -0.05 0.93", "Ga#2": "0.07 0.00 -0.06"}, "changes_of_bonds_with_those_moves": {"C#1–Ga#2": 0.99, "C#1–Ga#3": 0.49, "C#1–Ga#4": -0.68, "C#1–Ga#5": -0.59}, "isotopes_in_r²SCAN": [{"change": "¹³C in place of ¹²C at C#1", "wavenumber_cm⁻¹": 904, "shift_cm⁻¹": -32.0}], "by_method_cm⁻¹": {"r²SCAN": 936, "HSE06": 932, "PBEsol": 907, "RPBE": 928}, "methods'_range_as_%_of_their_mean": 3.1}], "light_atoms_in_r²SCAN": [{"atom": "C#1", "neighbours_Å": {"Ga#2": 1.825, "Ga#3": 1.874, "Ga#4": 1.939, "Ga#5": 1.943}, "principal_axes": [{"axis": "-0.34 -0.05 0.94", "force_constant_eV/Å²": 35.1, "own_wavenumber_cm⁻¹": 892, "quartiles_cm⁻¹": [940, 940, 940]}, {"axis": "-0.94 -0.05 -0.34", "force_constant_eV/Å²": 23.2, "own_wavenumber_cm⁻¹": 724, "quartiles_cm⁻¹": [730, 770, 800]}, {"axis": "-0.07 1.00 0.03", "force_constant_eV/Å²": 21.8, "own_wavenumber_cm⁻¹": 703, "quartiles_cm⁻¹": [710, 750, 750]}]}], "bonds_by_method_Å": {"mean from C#1 to Ga#2 and Ga#3": {"r²SCAN": 1.85, "HSE06": 1.851, "PBEsol": 1.853, "RPBE": 1.85}}, "host_crystal": {"primitive_cell_Å": ["0.0000 3.0398 0.0000", "-1.3888 0.0000 5.6410", "6.1283 -1.5199 0.0022"], "supercell_matrices": {"80 sites": [[-1, 1, -1], [2, 0, -1], [-3, -1, -1]]}}, "run_times": ["r²SCAN relaxation, force constants and local modes, in VASP, in the small cell (81 atoms): 3,032 s on 16 vCPUs (AMD EPYC).", "HSE06 relaxation and displacements, in VASP, in the small cell (81 atoms): 2,828 s on 32 vCPUs (Intel Xeon).", "PBEsol relaxation and displacements, in VASP, in the small cell (81 atoms): 488 s on 16 vCPUs (Intel Xeon).", "RPBE relaxation and displacements, in VASP, in the small cell (81 atoms): 586 s on 16 vCPUs (AMD EPYC).", "r²SCAN single point at another spin, in VASP, in the small cell (81 atoms): 611 s on 16 vCPUs (AMD EPYC)."]}